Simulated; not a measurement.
{"formula": "Ca2In3", "space_group": "Fdd2", "property": "plasma frequency and Fermi velocity", "method": {"name": "r²SCAN", "program": "The DFT code and BoltzTraP2 26.3.1", "known_error": "In our tests on 28 metals, its plasma frequencies missed the measured ones by 13% in the median and were mostly too high, most of all in the magnets Fe and FeSn, at 1.7 and 2.6 times the measured."}, "notes": ["BoltzTraP2 interpolated the bands from 313 irreducible k-points. The sums over the Fermi surface are at 300 K, without spin–orbit coupling. The plasma frequency is Drude's, unscreened. All electrons are taken to have one mean free path λ, which isn't calculated. Correlations that make electrons heavier are left out."], "structure": {"cell": {"a": 10.978, "b": 16.061, "c": 6.427}, "sites": [["Ca", "16b", 0.075, 0.1964, 0], ["In", "8a", 0, 0, 0.1678], ["In", "16b", 0.0684, 0.1195, 0.5161]], "relaxed_in": "r²SCAN", "starting_structure": "a guess, made by putting other elements into a known structure and scaling its cell"}, "values": {"plasma_frequency_eV": 3.18, "rms_fermi_velocity_1e5_m_per_s": 5.28, "resistivity_times_mean_free_path_1e-16_ohm_m2": 27.8, "lowest_plasma_frequency_eV": 2.82, "highest_plasma_frequency_eV": 3.71, "resistivity_times_mean_free_path_along_best_axis_1e-16_ohm_m2": 22.8, "resistivity_times_mean_free_path_along_worst_axis_1e-16_ohm_m2": 33.3}, "ground_state": {"method": "r²SCAN", "program": "dft", "energy_above_hull_meV_per_atom": 60, "magnetic_order": "none"}, "notes_on_the_results": {"notes": ["The plasma frequency is 3.71 eV along a, 2.95 along c and 2.82 along b, with a root mean square of 3.18. On their own k-mesh, these sums have 0.39 states per eV and atom at the Fermi level.", "The resistivity times λ is 22.8 × 10⁻¹⁶ Ω m² along a, 29.3 along b and 33.3 along c, with a harmonic mean of 27.8."]}, "run_times": {"this_property": ["r²SCAN single point with band energies, 5 runs (10 atoms, 192 k-points): from 12 s (bands at 51 k-points) to 48 s (bands at 320 k-points) on 16 vCPUs (AMD EPYC), summing to 2.8 min.", "BoltzTraP2, band interpolation and Boltzmann transport, 3 runs (10 atoms, 5 bands): from 4 s (51 irreducible k-points) to 5 s (313 irreducible k-points) on 4 vCPUs (AMD EPYC), summing to 14 s.", "Together these used 46 vCPU-minutes."]}}